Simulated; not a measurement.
{"formula": "Sr2SnTe2S2", "space_group": "P2_1/m", "property": "Seebeck coefficient against doping and temperature", "of": {"carriers": "electrons"}, "method": {"name": "Boltzmann equation at a constant relaxation time, on r²SCAN's bands with spin–orbit coupling and without rVV10", "program": "The DFT code and BoltzTraP2 26.3.1", "known_error": "In our tests on 18 doped crystals with gaps under 1 eV in r²SCAN, it missed 76 measured coefficients by 24 μV/K in the median, and nine in ten by under 100. Our checks add no k-points between the lines that a note describes, so a value can occasionally be off by several times what they show, above all where many bands cross near an edge, as in a supercell."}, "notes": ["The undoped values hang on the gap, and the coefficient above all on the assumption that electrons and holes have the same relaxation time. At 300 K they hold only for a perfect crystal, since a real one's defects can outnumber so few carriers.", "Each mass is that of one parabolic band with as many electrons and the same conductivity or Seebeck coefficient. Those are of the electrons alone, and count the undoped crystal's own among them.", "While one sign of carrier conducts, the coefficient depends on how the relaxation time changes with energy, and not on its length. The second set of values has scattering in proportion to the density of states, which in doped crystals missed measurements by more, nearly always falling short, and sometimes had the wrong sign.", "Doping only moves the Fermi level in the static crystal's bands, which is crude at 10²¹ per cm³. Phonon drag and polarons are left out, and whether the crystal can be so doped or so heated isn't calculated.", "The remaining notes are on the crystal's structure and ground state.", "Without spin–orbit coupling, a narrow gap in r²SCAN+rVV10 of a compound of Sb, Te, Hg or Tl can be too wide as well as too narrow."], "caution": "Some of these results are doubtful; see the notes after them.", "values": {"net_doping_per_cm3": [1e+18, 1e+19, 1e+20, 1e+21], "seebeck_coefficient_microvolt_per_K": {"300 K": [-426, -234, -82, -28], "600 K": [-490, -324, -147, -54], "900 K": [-259, -356, -197, -76]}, "seebeck_coefficient_with_scattering_by_density_of_states_microvolt_per_K": {"300 K": [-378, -188, -48, 12], "600 K": [-435, -268, -96, -6], "900 K": [-229, -296, -136, -25]}, "seebeck_coefficient_by_axis_microvolt_per_K": {"best conducting": {"300 K": [-426, -234, -82, -30], "600 K": [-511, -324, -148, -56], "900 K": [-427, -375, -199, -80]}, "second": {"300 K": [-428, -236, -84, -12], "600 K": [-338, -324, -148, -26], "900 K": [217, -226, -188, -40]}, "third": {"300 K": [-424, -232, -77, -28], "600 K": [-426, -312, -130, -42], "900 K": [25, -286, -170, -52]}}, "conductivity_over_relaxation_time_1e18_per_ohm_m_s": {"300 K": [0.097, 0.96, 9.0, 63], "600 K": [0.096, 0.9, 8.5, 63], "900 K": [0.32, 0.9, 8.0, 62]}, "conductivity_over_relaxation_time_by_axis_1e18_per_ohm_m_s": {"best conducting": {"300 K": [0.25, 2.5, 23, 170], "600 K": [0.25, 2.3, 22, 170], "900 K": [0.68, 2.3, 21, 170]}, "second": {"300 K": [0.023, 0.23, 2.2, 13], "600 K": [0.027, 0.22, 2.1, 12], "900 K": [0.2, 0.25, 1.9, 12]}, "third": {"300 K": [0.017, 0.17, 1.5, 6.2], "600 K": [0.017, 0.15, 1.4, 6.1], "900 K": [0.076, 0.15, 1.2, 5.9]}}, "undoped_seebeck_coefficient_microvolt_per_K": {"300 K": -290, "600 K": -214, "900 K": -195}, "undoped_seebeck_coefficient_with_scattering_by_density_of_states_microvolt_per_K": {"300 K": -200, "600 K": -188, "900 K": -178}, "undoped_seebeck_coefficient_by_axis_microvolt_per_K": {"best conducting": {"300 K": -824, "600 K": -517, "900 K": -415}, "second": {"300 K": 696, "600 K": 384, "900 K": 280}, "third": {"300 K": 265, "600 K": 153, "900 K": 108}}, "undoped_conductivity_over_relaxation_time_1e18_per_ohm_m_s": {"300 K": 6.4e-05, "600 K": 0.029, "900 K": 0.29}, "undoped_conductivity_over_relaxation_time_by_axis_1e18_per_ohm_m_s": {"best conducting": {"300 K": 0.00012, "600 K": 0.055, "900 K": 0.57}, "second": {"300 K": 5.4e-05, "600 K": 0.023, "900 K": 0.22}, "third": {"300 K": 1.9e-05, "600 K": 0.0083, "900 K": 0.078}}, "undoped_carriers_of_each_sign_per_cm3": {"300 K": 410000000000000.0, "600 K": 2.1e+17, "900 K": 2.4e+18}, "fermi_level_above_the_conduction_band_bottom_eV": {"300 K": [-0.06, 0.0, 0.12, 0.47], "600 K": [-0.18, -0.06, 0.1, 0.45], "900 K": [-0.24, -0.14, 0.06, 0.44]}, "conductivity_mass_in_electron_masses": {"300 K": [0.29, 0.29, 0.31, 0.45], "600 K": [0.31, 0.31, 0.33, 0.45], "900 K": [0.34, 0.34, 0.35, 0.46]}, "seebeck_mass_in_electron_masses": {"300 K": [0.59, 0.59, 0.62, 0.94], "600 K": [0.61, 0.62, 0.64, 0.91], "900 K": [0.65, 0.65, 0.67, 0.88]}, "highest_power_factor_over_relaxation_time_1e10_W_per_m_K2_s": {"300 K": 6.6, "600 K": 19, "900 K": 36}, "doping_at_that_power_factor_per_cm3": {"300 K": 4e+19, "600 K": 1e+20, "900 K": 9e+20}, "seebeck_coefficient_at_that_power_factor_microvolt_per_K": {"300 K": -133, "600 K": -128, "900 K": -79}, "with_a_coefficient_of_at_least_100_microvolt_per_K": {"highest_power_factor_over_relaxation_time_1e10_W_per_m_K2_s": {"900 K": 35}, "doping_at_that_power_factor_per_cm3": {"900 K": 5e+20}, "seebeck_coefficient_at_that_power_factor_microvolt_per_K": {"900 K": -101}}, "gap_of_these_bands_eV": 0.52}, "structure": {"cell": {"a": 7.359, "b": 6.994, "c": 8.563, "beta": 106.45}, "sites": [["Sr", "2e", 0.2117, 0.25, 0.0574], ["Sr", "2e", 0.1758, 0.25, 0.5411], ["Sn", "2e", 0.7519, 0.25, 0.1825], ["Te", "2e", 0.5975, 0.25, 0.4313], ["Te", "2e", 0.5726, 0.25, 0.8619], ["S", "4f", 0.012, 0.4976, 0.7614]], "relaxed_in": "r²SCAN+rVV10", "starting_structure": "a guess, made by putting other elements into a known structure and scaling its cell"}, "ground_state": {"method": "r²SCAN+rVV10", "program": "dft", "energy_above_hull_meV_per_atom": 85, "magnetic_order": "none"}, "notes_on_the_results": {"notes": ["The undoped crystal's own electrons and holes change the coefficient by 10 μV/K or more up to 10¹⁸ per cm³ at 600 K and up to 10¹⁹ at 900 K, and the second set's often at heavier doping and lower temperature too. Those values hang on the gap, and on giving electrons and holes the same relaxation time. r²SCAN usually makes a gap too narrow. HSE06 gives these bands a gap of 0.87 eV.", "The bands have a gap of 0.52 eV, against a gap of 0.58 eV without spin–orbit coupling.", "Within 0.3 eV of their bottom, the conduction bands have minima at the zone-boundary point k = (0.5, 0, 0) (one valley). Here k is in the reciprocal axes of the conventional cell. Valleys with a barrier of under 15 meV between them count as one. Where two bands cross, the interpolation can make the crossing look like a valley.", "The sums count the calculated bands' states within 1.2 eV of the band edges, with BoltzTraP2's limit on the Fermi function's argument (fd._FD_XMAX) set to 60. For the second set, our script finds the mean squared velocity at each energy in bins of 0.005 meV, on up to eight randomly shifted k-meshes.", "BoltzTraP2 interpolated the bands from 3,031 k-points that symmetry leaves distinct, and misses further points near the edges by about 1 meV. The crystal's lattice planes lie up to 8.2 Å apart, so each k-point near a band edge was put on a line of 12 across the zone, at right angles to those planes. As a check, the sums were repeated with lines of half as many, and with a Fourier series that is smoother from one line to the next, each time with other random shifts. That changes the given tables of Seebeck coefficients and conductivities by 1% or less, with a coefficient's size taken as at least 86 μV/K and at most 500.", "The values without an axis are for grains of all orientations side by side. In so low a symmetry the axes are the conductivity's principal ones, which are found anew at each doping and temperature. It can conduct under 5% as well along the third as it does at best, so the coefficient there is of little use, and a few carriers of the other sign can set it.", "The highest power factor is sought among the dopings of 10¹⁷ to 10²¹ per cm³ that give the coefficient the carriers' own sign, and leave the Fermi level within 0.5 eV of the gap. At 900 K its coefficient is under 100 μV/K in size, so the carriers' own conduction of heat would leave a poor thermoelectric.", "The remaining notes are on the crystal's structure and ground state.", "The crystal's relaxation moved far from the starting structure."]}, "run_times": {"this_property": ["r²SCAN single point (14 atoms, 24 k-points): 14 s on 4 vCPUs (AMD EPYC).", "r²SCAN single point (14 atoms, 96 k-points): 10 s on 16 vCPUs (AMD EPYC).", "r²SCAN single point with band energies, 3 runs (14 atoms, 60 k-points): from 9 s (bands at 22 k-points) to 27 s (bands at 127 k-points) on 16 vCPUs (AMD EPYC), summing to 47 s.", "r²SCAN single point with band energies (14 atoms, 60 k-points, bands at 11 k-points): 22 s on 4 vCPUs (AMD EPYC).", "r²SCAN+SOC single point with band energies, 5 runs (14 atoms, 48 k-points): from 60 s (bands at 33 k-points) to 3.8 min (bands at 227 k-points) on 16 vCPUs (Intel Xeon), summing to 11 min.", "r²SCAN+SOC single point with band energies, 10 runs (14 atoms, 48 k-points, bands at 240 k-points): 2.8 to 6.8 min each on 16 vCPUs (Intel Xeon), summing to 46 min.", "BoltzTraP2, band interpolation and Boltzmann transport, 3 runs (14 atoms, 6 bands): from 48 s to 1.9 min (both of those: 3,031 irreducible k-points) on 4 vCPUs (AMD EPYC), summing to 4.1 min.", "BoltzTraP2, band interpolation and search for valleys (14 atoms, 6 bands, 637 irreducible k-points): 13 s on 4 vCPUs (AMD EPYC).", "Together these used 16 vCPU-hours."]}}